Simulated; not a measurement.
{"title": "Electromigration barriers: the W vacancy in Al5W", "crystal": {"formula": "Al5W", "structure": "space group P6_322", "space group": "P6_322 (182)", "r²SCAN conventional cell's edges in Å, and its angles": [4.869, 4.869, 8.834, 90.0, 90.0, 120.0]}, "method": "Plane-wave PAW DFT in our DFT code, in a periodic cell of 216 sites, at the perfect crystal's lattice at 0 K, with no spin–orbit coupling or zero-point energy. The learned potential PET-MAD proposed the starting structures, and gives none of the values. Structures and vibrations are r²SCAN's, without spin, with 0.25 eV of Gaussian smearing and k-points about 0.25 Å⁻¹ apart. Energies are single points on an interpolated mesh that is three times as fine, extrapolated from 0.15 eV of smearing to none, each with a search for lower electronic and magnetic states at 0.36 Å⁻¹. PBEsol and RPBE take those structures, scaled to their own volumes of the crystal. The smooth cutoff's middle is 360 eV in r²SCAN and 360 eV in the others. Each energy is corrected to zero pressure, by r²SCAN's stress and bulk modulus.", "lab_check": "This method missed its lab check. The main method differed from the measured values of 12 energies of vacancies' formation and migration by 12% on average; 5 elements' activation energies of self-diffusion by 3% on average; 5 elements' diffusion coefficients at high temperatures by a factor of 6.9 on average (all too low); 7 tracers' activation energies in compounds by 27% on average (5 too high); and 4 tracers' diffusion coefficients in compounds by a factor of 110 on average (all too low). Those are in Al, Co, Cu, Mo, MoSi2, Ni2Si, Ni3Al, NiAl, TiAl and W, and we found no firm value for Ru, Rh or Ir. Only the compounds' tracers were outside our limits. Compounds were taken as exactly stoichiometric, though a slight excess of one element can move their energies by more than these misses.", "our_tests": "In r²SCAN, in five or six crystals of high symmetry, cells of over twice the size moved 24 single defects' formation energies by 2% on average (0.13 eV at most), and 10 vacancies' barriers by 2% (0.08 eV). One of those cells' 9 searches for an interstitial missed its lowest form, by 0.2 eV. Denser k-points moved such energies by under 1% on average, and prefactors by up to threefold. A second search, on another potential, repeated 20 of 20 defects' barriers, and VASP's single points differed on 13 by under 1% on average (0.04 eV at most). A search can still miss a lower form or route. ", "about": "As this defect travels it carries 1 W atom the other way. A migration barrier is the highest saddle of the lowest route found on which the defect advances without end, over the lowest form that has the same atoms, which needn't lie on that route. How much it carries depends on its number too, so the activation energy adds its formation energy, with atoms taken from or given to the bulk. That is an effective energy at 300 °C, with the chemical potentials that the bulk's single defects set at the exact composition. Rates are from classical harmonic transition-state theory, with the forms in equilibrium with each other, and are poor for barriers under about 0.15 eV. All methods use r²SCAN's vibrations of all the free atoms, in which any mode under 1.0 THz counts as that, but for a saddle's unstable one. Diffusion is that of a walk on the listed hops. A hop with no prefactor of its own takes that of r²SCAN's limiting one, and a form with no vibrations of its own takes the entropy of r²SCAN's lowest. The walk's count of parallel paths can be threefold off. The temperatures stand for a working chip, an accelerated test and the hottest step in making its wiring, at zero pressure. The current's force isn't calculated here. Lengths are in Å, volumes in Å³, charges in e and moments in μB. Directions have three indices. Bader charges are rough, and are left out where the program found their basins unstable.", "search": {"about": "The potential tried hops of near atoms of either element into an empty site, and of two in a chain where one alone fell back. The defect had to stay within about 5 Å across, with at most three further misplaced atoms or empty sites. It sought no saddle over 7 eV. r²SCAN screened the likely hops by single points, and refined the lowest routes by climbing-image elastic bands.", "on the potential": {"forms": 9, "elastic bands": 56}, "in r²SCAN": {"single points": 8, "relaxations": 1, "elastic bands": 0}}, "effective formation energy of its lowest form, eV": {"r²SCAN": 2.05, "PBEsol": 2.1, "RPBE": 1.82, "spread": "0.28 eV, or 14% of their mean size"}, "supercell": [[7.3038, -12.6506, 0.0], [-7.3038, -12.6506, 0.0], [0.0, 0.0, -17.6674]], "perfect crystal, in r²SCAN": {"Al": {}, "W": {}}, "forms, with energies over each method's lowest": [{"form": 1, "energy, eV": {"r²SCAN": 0.0, "PBEsol": 0.0, "RPBE": 0.0}, "in r²SCAN": {"parts": [{"part": "W vacancy", "neighbours": {"Al": "6 at 2.71, 6 at 2.85"}, "neighbours in the perfect cell": {"Al": "6 at 2.74, 6 at 2.81"}}], "structure": {"elements, in order": "Al180W35", "positions": [[-0.0066, -16.8583, -2.2038], [0.0, -16.9086, -6.6251], [0.0001, -14.0561, -2.2436], [2.4731, -15.4839, -6.6252], [0.8278, -15.4056, -8.8201], [-0.8277, -15.4054, -4.4303], [1.6206, -16.8181, -4.4294], [3.2269, -16.8787, -8.8503], [-1.5826, -14.0986, -8.8203], [1.5825, -14.0984, -4.4304], [0.0065, -16.8582, -11.0467], [0.0, -16.8666, -15.459], [-0.0002, -14.0562, -11.0069], [2.4325, -15.4606, -15.4589], [0.8204, -15.4421, -0.0006], [-0.8206, -15.4421, -13.2499], [1.6409, -16.8701, -13.255], [3.2289, -16.8675, 0.004], [-1.6104, -14.0738, -0.0006], [1.6103, -14.0738, -13.2499], [-2.4233, -12.6494, -2.2037], [-2.4704, -12.63, -6.625], [-2.4404, -9.8343, -2.1994], [0.0001, -11.2008, -6.6252], [-1.5818, -11.2721, -8.821], [-3.2627, -11.2094, -4.4053], [-0.7547, -12.6645, -4.4301], [0.7547, -12.6647, -8.8201], [-4.0391, -9.8688, -8.8347], [-0.8308, -9.8503, -4.4002], [-2.4301, -12.661, -11.0466], [-2.434, -12.6509, -15.459], [-2.4292, -9.8486, -11.0399], [-0.0001, -11.2473, -15.4589], [-1.6165, -11.228, 0.0046], [-3.2505, -11.2308, -13.2486], [-0.7902, -12.6527, -13.2499], [0.7899, -12.6527, -0.0005], [-4.0508, -9.8541, 0.0018], [-0.8203, -9.8541, -13.2545], [-4.8718, -8.4275, -2.2081], [-4.8705, -8.4344, -6.6252], [2.4293, -18.2638, -2.2106], [-2.4369, -7.0294, -6.6253], [-4.0463, -7.0234, -8.8332], [1.6068, -19.6478, -4.4158], [-3.2363, -8.4262, -4.4173], [-1.6388, -8.4478, -8.8324], [0.8338, -18.3052, -8.8451], [-3.2661, -5.6291, -4.4181], [-4.8652, -8.4391, -11.0424], [-4.8684, -8.4332, -15.459], [2.4359, -18.2805, -11.0511], [-2.4367, -7.0292, -15.4589], [-4.0506, -7.0079, -0.0021], [1.6136, -19.6653, -13.2523], [-3.2252, -8.4376, -13.2484], [-1.6436, -8.4324, 0.0021], [0.8216, -18.2839, -0.0019], [-3.2554, -5.6407, -13.2526], [2.4299, -12.6609, -2.2036], [2.471, -12.6295, -6.6255], [2.4292, -9.8486, -2.2106], [4.8733, -11.2426, -6.6252], [3.2626, -11.2092, -8.8455], [1.5817, -11.2721, -4.4292], [4.0967, -12.6541, -4.4051], [5.646, -12.652, -8.8347], [0.8306, -9.8504, -8.8502], [4.039, -9.8688, -4.4158], [2.4232, -12.6494, -11.0469], [2.4338, -12.651, -15.4589], [2.4403, -9.8342, -11.0511], [4.8681, -11.2456, -15.4589], [3.2504, -11.2308, -0.0019], [1.6163, -11.228, -13.2551], [4.072, -12.6539, -13.2486], [5.6644, -12.6491, 0.0019], [0.8202, -9.8542, 0.0041], [4.0507, -9.8541, -13.2523], [0.0006, -8.4308, -2.2012], [0.0, -8.432, -6.6252], [0.0, -5.6225, -2.2084], [2.4368, -7.0295, -6.6252], [0.8258, -7.0107, -8.8313], [-0.8258, -7.0107, -4.4191], [1.6388, -8.4478, -4.418], [3.2362, -8.4261, -8.8331], [-1.6152, -5.6436, -8.8314], [1.6151, -5.6436, -4.419], [-0.0007, -8.4308, -11.0492], [0.0, -8.4329, -15.459], [-0.0001, -5.6225, -11.042], [2.4366, -7.0293, -15.4589], [0.8224, -7.0105, 0.0032], [-0.8225, -7.0105, -13.2536], [1.6435, -8.4324, -13.2526], [3.2251, -8.4377, -0.002], [-1.6133, -5.6407, 0.0031], [1.6132, -5.6406, -13.2536], [-2.4324, -4.2188, -2.2012], [-2.433, -4.2178, -6.6253], [4.8765, -14.0537, -2.1993], [0.0, -2.8087, -6.6253], [-1.6275, -2.7906, -8.8324], [4.0579, -15.4397, -4.4001], [-0.7893, -4.2132, -4.4191], [0.7892, -4.2132, -8.8315], [3.2022, -14.0784, -8.8212], [-0.8098, -1.4179, -4.4173], [-2.432, -4.2178, -11.0492], [-2.434, -4.2172, -15.4589], [4.8584, -14.0563, -11.0399], [-0.0001, -2.8089, -15.459], [-1.6118, -2.7941, 0.0021], [4.049, -15.4468, -13.2544], [-0.791, -4.2163, -13.2536], [0.7909, -4.2162, 0.0031], [3.2574, -14.0703, 0.0046], [-0.8255, -1.4218, -13.2485], [4.8651, -8.4391, -2.208], [4.8704, -8.4344, -6.6252], [-2.436, -18.2806, -2.1993], [-0.0001, -19.6834, -6.6252], [-1.607, -19.6478, -8.8346], [4.0462, -7.0235, -4.4171], [-0.7982, -21.0917, -4.412], [0.7982, -21.0917, -8.8384], [3.2661, -5.6289, -8.8324], [-0.8339, -18.3052, -4.4052], [4.8717, -8.4274, -11.0423], [4.8683, -8.4332, -15.4589], [-2.4294, -18.2638, -11.0398], [0.0, -19.6775, -15.4589], [-1.6137, -19.6653, 0.0019], [4.0505, -7.0079, -13.2484], [-0.7915, -21.0832, -13.2509], [0.7914, -21.0832, 0.0004], [3.2554, -5.6408, 0.0021], [-0.8217, -18.2839, -13.2486], [2.4319, -4.2178, -2.2012], [2.433, -4.2178, -6.6253], [-4.8585, -14.0563, -2.2107], [-2.4732, -15.4841, -6.6252], [-4.0579, -15.4396, -8.8504], [1.6274, -2.7906, -4.4181], [-3.2269, -16.8787, -4.4001], [-1.6204, -16.8183, -8.821], [0.8097, -1.4179, -8.8334], [-3.2022, -14.0786, -4.4294], [2.4322, -4.2188, -11.0493], [2.4339, -4.2172, -15.459], [-4.8766, -14.0537, -11.0512], [-2.4326, -15.4606, -15.459], [-4.0491, -15.4469, 0.0039], [1.6117, -2.7941, -13.2527], [-3.229, -16.8675, -13.2545], [-1.641, -16.8701, 0.0046], [0.8254, -1.4219, -0.0021], [-3.2575, -14.0703, -13.2551], [0.0068, -0.0008, -2.2081], [0.0, 0.0014, -6.6253], [0.0, -22.4899, -2.2064], [-4.8733, -11.2425, -6.6253], [-6.4922, -11.2297, -8.8385], [6.492, -11.2298, -4.4121], [-5.646, -12.6519, -4.4159], [-4.097, -12.6539, -8.8452], [5.6937, -9.847, -8.8384], [-5.6938, -9.8471, -4.4121], [-0.0068, -0.0008, -11.0425], [0.0, -0.0009, -15.459], [-0.0001, -22.4899, -11.0441], [-4.8682, -11.2455, -15.459], [-6.4812, -11.2281, 0.0004], [6.4812, -11.228, -13.2509], [-5.6645, -12.6491, -13.2525], [-4.0721, -12.6539, -0.002], [5.6899, -9.8573, 0.0004], [-5.6899, -9.8573, -13.2509], [2.4504, -15.4656, -2.1894], [-0.0001, -14.0562, -15.4589], [2.4456, -15.4734, -11.061], [-2.4377, -9.8466, -6.6213], [-0.0046, -11.2294, -2.1893], [-2.4368, -9.8393, -15.4586], [0.0045, -11.2294, -11.0611], [2.4267, -18.2722, -6.6292], [-2.4364, -7.0267, -2.2102], [2.4334, -18.2748, -15.4592], [-2.4344, -7.0303, -11.0403], [2.4377, -9.8467, -6.6292], [4.8667, -11.2479, -2.2061], [2.4367, -9.8394, -15.4592], [4.8653, -11.2457, -11.0444], [-0.0001, -5.6226, -6.6253], [2.4343, -7.0304, -2.2101], [0.0, -5.6225, -15.459], [2.4363, -7.0267, -11.0402], [4.8644, -14.0499, -6.6212], [0.0022, -2.8104, -2.2102], [4.8702, -14.0543, -15.4585], [-0.0023, -2.8104, -11.0404], [-2.4269, -18.2722, -6.6211], [-0.0013, -19.675, -2.206], [-2.4335, -18.2749, -15.4585], [0.0012, -19.6749, -11.0443], [-4.8645, -14.0499, -6.6294], [-2.4457, -15.4735, -2.1894], [-4.8703, -14.0543, -15.4594], [-2.4505, -15.4657, -11.061], [-0.0001, -22.49, -6.6252], [-4.8653, -11.2456, -2.2061], [0.0, -22.4899, -15.459], [-4.8667, -11.248, -11.0445]]}}}], "hops, with energies likewise": [], "directions": {"in the basal plane": "The search found no route that advances without end.", "along c": "The search found no route that advances without end."}, "for reference, copper's vacancy, calculated alike": {"migration barrier, eV": {"r²SCAN": 0.81, "PBEsol": 0.82, "RPBE": 0.69}, "activation energy, with its formation, eV": {"r²SCAN": 1.96, "PBEsol": 2.07, "RPBE": 1.68}}, "run_times": ["r²SCAN relaxation of the crystal, and its stresses in each functional, in our DFT code (12 atoms): 57 s on 16 vCPUs (AMD EPYC).", "r²SCAN relaxation in our DFT code (216 atoms): 7 s on one H200.", "r²SCAN single point, with a search for lower electronic states, in our DFT code (216 atoms): 23 s on one H200.", "PBEsol single point, with a search for lower electronic states, in our DFT code (216 atoms): 15 s on one H200.", "RPBE single point, with a search for lower electronic states, in our DFT code (216 atoms): 14 s on one H200.", "r²SCAN vibrations in our DFT code, 2 runs (216 atoms): 16 s each on one H200.", "search for forms and paths on a learned potential (215 atoms): 859 s on 16 vCPUs (AMD EPYC).", "r²SCAN single points on proposed structures in our DFT code, 2 runs (215 atoms): 130 to 245 s each on 16 vCPUs (AMD EPYC, Intel Xeon).", "r²SCAN relaxation in our DFT code (215 atoms): 57 s on 16 vCPUs (AMD EPYC).", "r²SCAN single point, with a search for lower electronic states, in our DFT code (215 atoms): 493 s on 16 vCPUs (AMD EPYC).", "PBEsol single point, with a search for lower electronic states, in our DFT code (215 atoms): 364 s on 16 vCPUs (Intel Xeon).", "RPBE single point, with a search for lower electronic states, in our DFT code (215 atoms): 170 s on 16 vCPUs (AMD EPYC).", "r²SCAN vibrations, for some of the atoms, in our DFT code, 3 runs (215 atoms): 3,558 to 5,960 s each on 16 vCPUs (AMD EPYC, Intel Xeon)."]}